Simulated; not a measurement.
{"material": "Fm-3m Au(111) on Pnnm In₄Te₃(010)", "family": "metals on semiconductors and insulators", "design": {"substrate": "In4Te3", "film": "Au", "fit": 1}, "method": "One abrupt interface between two stoichiometric slabs in vacuum, at 0 K, with the film strained to the substrate. Indices are on the axes of each space group's standard setting. Each crystal was relaxed beforehand in r²SCAN+rVV10 in VASP. The learned potential PET-MAD ranked its faces and endings, and with D3 chose the arrangement, and but for magnetic metals and some other magnets set the film's thinning and inner displacements and each slab's far face, which DFT holds as they are. r²SCAN+rVV10 in our DFT code (PAW, 480 eV, dipole correction) relaxed up to 6 Å on each side of the interface, and the same atoms of each slab alone, for up to three pairs of endings. The values are those of the pair with the highest work of separation less the cost of its two cuts, which is the potential's less what the bare slabs gain in DFT. Band edges are those of the unstrained bulk crystals in HSE06, plus any spin–orbit shift from r²SCAN in VASP, lined up by the atoms' potentials in each slab's middle, and followed to the interface along any field there.", "check_against_measurements": {"summary": "The barriers were compared with published measurements on 249 pairs, whatever face was measured and with a pair's two barriers related by its measured gap, and were 0.45 eV off for electrons and 0.53 for holes (root mean square), with the largest misses on wide gaps. Their differences between two substrates under one metal beat predicting none, though for electrons only narrowly without the gaps of over 5 eV, but those between two metals on one substrate didn't: they were 0.44 eV off against 0.38, though 70% of those measured at 0.2 eV or more had the right sign. The works were compared with those of 62 pairs, mostly from liquid drops on ceramics or glass and then raised by 28% (the median by which the solid metals' calculated surface energies exceed their liquids' measured surface tensions), and were 0.76 J/m² too high on average, most of all on nitrides, SiC and diamond, and their differences were worse than predicting none (1.04 against 0.54 J/m²). The dipole is unchecked. Where two metals' barriers were calculated to differ by 0.65 eV or more, the measured difference was typically a third of that, so a ranking of metals is the calculation's, and may not hold in real contacts. The 25 electron barriers that were calculated at 0.6 eV or less, with 1.5 eV or more for holes, were 0.5 eV too low on average. About a fifth of the library was added after this comparison: most of its magnets, ordered alloys and semimetals, every crystal of over 24 atoms, and those with Pr, Nd or a noble gas. Eleven electron barriers with those metals, seven of them Cr's, were then 0.77 eV off, or 0.43 without Cr on BN, which was 2.2 eV too low. Three more were stopped unfinished.", "properties": {"electron barrier": {"bar": "missed, with an error in a change of substrate of 0.63 eV, against a bar of 0.40 and 1.31 for predicting no change", "least_change_taken_as_resolved": "0.65 eV"}, "hole barrier": {"bar": "missed, with an error in a change of substrate of 0.80 eV, against a bar of 0.40 and 1.71 for predicting no change", "least_change_taken_as_resolved": "0.8 eV"}}, "failed": {"a barrier's change between two metals on one substrate": "an error of 0.44 eV, against a bar of 0.40 and 0.38 for predicting no change", "work of separation": "an error in a change of 1.04 J/m², against a bar of 0.45 and 0.54 for predicting no change"}}, "warnings": ["Only those faces of In₄Te₃ that have small cells were tried, so it may have one of lower energy.", "Nothing tests how far the two crystals would react in time, or whether this interface could be grown. Other faces, endings or oxygen contents can give very different values."], "caution": "Some of these results are doubtful; see the notes after them.", "substrate": {"formula": "In4Te3", "space_group": "Pnnm", "lattice_lengths_A": [12.834, 15.778, 4.45], "face": "(010)", "cells_in_the_ending": 1, "outer_planes_before_relaxing": "InTe, In at 1.8 Å, Te at 2.7 Å", "on_the_relaxed_bare_face": "each element's outermost atom lies at a depth of 0.0 Å for Te and 0.4 Å for In", "hse06_gap_eV": 0.47, "r2scan_rvv10_gap_without_spin_orbit_coupling_eV": 0.36, "spin_orbit_coupling_included": true, "bare_ionisation_energy_eV": 4.57, "bare_electron_affinity_eV": 4.1}, "film": {"formula": "Au", "space_group": "Fm-3m", "lattice_lengths_A": [4.112, 4.112, 4.112], "face": "(111)", "cells_in_the_ending": 1, "outer_planes_before_relaxing": "Au, Au at 2.4 Å", "note": "The lattice lengths are the unstrained crystal's, and the bare levels the strained film's.", "bare_work_function_eV": 5.17}, "fit": "15 cells of Au(111) on 2 of In₄Te₃(010), with [10-1] along [001], in 114.2 Å² and 159 atoms; the film is strained by +2.0% and +1.9% in the plane and −2.6% along its normal", "values": {"electron_barrier_eV": 0.2, "hole_barrier_eV": 0.27, "work_of_separation_J_per_m2": 0.71, "shortest_distance_across_A": 2.68, "interface_dipole_eV": 0.88}, "standard_errors": {}, "definitions": {"electron_barrier_eV": "The substrate's conduction edge less the Fermi level.", "hole_barrier_eV": "The Fermi level less the substrate's valence edge.", "work_of_separation_J_per_m2": "The energy to part the interface into two relaxed slabs, with the film still strained.", "shortest_distance_across_A": "The shortest distance between an atom of the substrate and one of the film.", "interface_dipole_eV": "How far joining raises the film's levels against the substrate's, from where a common vacuum level puts them."}, "search": ["the learned potential PET-MAD, with D3's dispersion, relaxed 32 placings, and has a work of separation of 0.67 J/m² for this one", "In₄Te₃ ends, before relaxing and in one cell of its face, in InTe, In at 1.8 Å, Te at 2.7 Å"], "other_endings": [], "bonding": "shortest distance across 2.68 Å (Au–Te, the film's atom first); contacts within 1.17 times their covalent radii and 0.7 Å of both atoms' shortest: Au–Te 5.3 per nm² at 2.68–2.87 Å, Au–In 5.3 per nm² at 2.78–2.88 Å", "structure": {"cell_A": [[-8.9, 0.0, 0.0], [-4.45, -12.834, 0.0], [0.0, 0.0, 50.4]], "symbols": "Te In In Te In In Te Te In In Te Te In In In In Te Te In In Te Te In In Te Te In In In In Te Te In In Te Te In In Te In In Te Te In In Te In In Te Te In In Te Te In In In In Te Te In In Te Te In In Te Te In In In In Te Te In In Te Te In In Te In In Te Au Au Au Au Au Au Au Au Au Au Au Au Au Au Au Au Au Au Au Au Au Au Au Au Au Au Au Au Au Au Au Au Au Au Au Au Au Au Au Au Au Au Au Au Au Au Au Au Au Au Au Au Au Au Au Au Au Au Au Au Au Au Au Au Au Au Au Au Au Au Au Au Au Au Au", "substrate_atoms": 84, "positions_from_the_learned_potential_A": [[-8.9, -4.59, 6.67], [-8.9, -1.49, 7.09], [-6.68, -4.64, 8.42], [-6.68, -1.88, 9.45], [-6.67, -6.07, 10.82], [-8.9, -1.93, 11.41], [-6.67, -11.06, 11.22], [-8.89, -4.68, 12.18], [-6.68, -8.46, 12.34], [-8.89, -12.26, 12.68], [-8.9, -8.21, 14.21], [-6.67, -1.91, 14.52], [-6.67, -5.08, 14.59], [-8.9, -10.96, 15.15], [-8.9, -1.87, 16.31], [-6.67, -7.76, 16.86], [-6.67, -10.92, 16.94], [-8.9, -4.62, 17.25], [-8.9, -0.32, 18.63], [-6.67, -4.42, 19.12], [-8.9, -8.17, 19.28], [-6.67, -1.75, 20.06], [-8.9, -10.84, 20.23], [-6.67, -6.74, 20.72], [-6.67, -11.04, 22.1], [-8.9, -4.51, 22.41], [-8.9, -1.34, 22.48], [-6.67, -8.29, 23.04], [-6.67, -4.54, 24.2], [-8.9, -11.5, 24.75], [-8.9, -8.33, 24.82], [-6.67, -1.8, 25.14], [-6.67, -5.85, 26.67], [-8.9, -2.08, 26.98], [-6.67, -10.99, 27.11], [-8.9, -4.64, 28.15], [-6.67, -8.28, 28.12], [-8.86, -12.47, 28.39], [-8.91, -8.2, 30.08], [-8.92, -10.97, 30.72], [-6.66, -6.12, 32.02], [-6.66, -11.38, 32.42], [-4.45, -4.59, 6.67], [-4.45, -1.49, 7.09], [-2.23, -4.64, 8.42], [-2.23, -1.88, 9.45], [-2.22, -6.07, 10.82], [-4.45, -1.93, 11.41], [-11.12, -11.06, 11.22], [-4.44, -4.68, 12.18], [-11.13, -8.46, 12.34], [-4.44, -12.26, 12.68], [-4.45, -8.21, 14.21], [-2.22, -1.91, 14.52], [-2.22, -5.08, 14.59], [-4.45, -10.96, 15.15], [-4.45, -1.87, 16.31], [-11.12, -7.76, 16.86], [-11.12, -10.92, 16.94], [-4.45, -4.62, 17.25], [-4.45, -0.32, 18.63], [-2.22, -4.42, 19.12], [-4.45, -8.17, 19.28], [-2.22, -1.75, 20.06], [-4.45, -10.84, 20.23], [-11.12, -6.74, 20.72], [-11.12, -11.04, 22.1], [-4.45, -4.51, 22.41], [-4.45, -1.34, 22.48], [-11.12, -8.29, 23.04], [-2.22, -4.54, 24.2], [-4.45, -11.5, 24.75], [-4.45, -8.33, 24.82], [-2.22, -1.8, 25.14], [-2.22, -5.86, 26.67], [-4.45, -2.07, 26.98], [-11.12, -11.01, 27.15], [-4.45, -4.63, 28.15], [-11.12, -8.29, 28.11], [-4.46, -12.47, 28.38], [-4.43, -8.2, 30.08], [-4.41, -10.98, 30.71], [-11.11, -7.05, 32.21], [-11.12, -11.86, 32.29], [-6.65, -9.52, 43.73], [-6.65, -7.81, 41.38], [-5.17, -8.67, 39.08], [-6.66, -9.5, 36.79], [-6.67, -7.74, 34.38], [-8.13, -12.09, 43.73], [-8.13, -10.38, 41.38], [-6.65, -11.23, 39.08], [-8.13, -12.09, 36.73], [-8.21, -10.23, 34.48], [-5.16, -1.82, 43.73], [-5.17, -0.11, 41.38], [-3.68, -0.97, 39.08], [-5.17, -1.85, 36.8], [-5.14, -0.28, 34.5], [-6.65, -4.39, 43.73], [-6.65, -2.68, 41.38], [-5.17, -3.53, 39.08], [-6.65, -4.41, 36.76], [-6.66, -2.75, 34.42], [-8.13, -6.95, 43.73], [-8.13, -5.25, 41.38], [-6.65, -6.1, 39.08], [-8.13, -6.93, 36.78], [-8.17, -5.2, 34.27], [-3.68, -9.52, 43.73], [-3.68, -7.81, 41.38], [-11.1, -8.67, 39.08], [-3.68, -9.5, 36.77], [-3.78, -7.72, 34.41], [-5.16, -12.09, 43.73], [-5.17, -10.38, 41.38], [-12.58, -11.23, 39.08], [-5.18, -12.08, 36.74], [-5.11, -10.23, 34.48], [-2.2, -1.82, 43.73], [-2.2, -0.11, 41.38], [-0.72, -0.97, 39.08], [-2.2, -1.85, 36.78], [-2.21, -0.41, 34.43], [-3.68, -4.39, 43.73], [-3.68, -2.68, 41.38], [-2.2, -3.53, 39.08], [-3.68, -4.42, 36.77], [-3.73, -2.78, 34.41], [-5.16, -6.95, 43.73], [-5.17, -5.25, 41.38], [-3.68, -6.1, 39.08], [-5.18, -6.93, 36.78], [-5.15, -5.2, 34.29], [-9.61, -9.52, 43.73], [-9.62, -7.81, 41.38], [-8.13, -8.67, 39.08], [-9.63, -9.5, 36.76], [-9.54, -7.71, 34.41], [-11.1, -12.09, 43.73], [-11.1, -10.38, 41.38], [-9.62, -11.23, 39.08], [-11.1, -12.08, 36.76], [-11.11, -10.19, 34.43], [-8.13, -1.82, 43.73], [-8.13, -0.11, 41.38], [-6.65, -0.97, 39.08], [-8.14, -1.85, 36.8], [-8.19, -0.26, 34.5], [-9.61, -4.39, 43.73], [-9.62, -2.68, 41.38], [-8.13, -3.53, 39.08], [-9.62, -4.42, 36.76], [-9.58, -2.78, 34.4], [-11.1, -6.95, 43.73], [-2.2, -5.25, 41.38], [-9.62, -6.1, 39.08], [-11.1, -6.93, 36.75], [-2.21, -5.16, 34.3]], "relaxed_positions_A": [[-8.9, -4.59, 6.67], [-8.9, -1.49, 7.09], [-6.68, -4.64, 8.42], [-6.68, -1.88, 9.45], [-6.67, -6.07, 10.82], [-8.9, -1.93, 11.41], [-6.67, -11.06, 11.22], [-8.89, -4.68, 12.18], [-6.68, -8.46, 12.34], [-8.89, -12.26, 12.68], [-8.9, -8.21, 14.21], [-6.67, -1.91, 14.52], [-6.67, -5.08, 14.59], [-8.9, -10.96, 15.15], [-8.9, -1.87, 16.31], [-6.67, -7.76, 16.86], [-6.67, -10.92, 16.94], [-8.9, -4.62, 17.25], [-8.9, -0.32, 18.63], [-6.67, -4.42, 19.12], [-8.9, -8.17, 19.28], [-6.67, -1.75, 20.06], [-8.9, -10.84, 20.23], [-6.67, -6.74, 20.72], [-6.67, -11.04, 22.1], [-8.9, -4.51, 22.41], [-8.9, -1.34, 22.48], [-6.67, -8.29, 23.04], [-6.67, -4.54, 24.2], [-8.9, -11.5, 24.75], [-8.9, -8.33, 24.82], [-6.67, -1.8, 25.14], [-6.67, -5.82, 26.72], [-8.9, -2.03, 26.97], [-6.68, -10.92, 27.1], [-8.9, -4.55, 28.18], [-6.67, -8.24, 28.19], [-8.87, -12.43, 28.36], [-8.89, -8.22, 30.17], [-8.91, -11.02, 30.76], [-6.66, -5.98, 32.03], [-6.66, -11.37, 32.56], [-4.45, -4.59, 6.67], [-4.45, -1.49, 7.09], [-2.23, -4.64, 8.42], [-2.23, -1.88, 9.45], [-2.22, -6.07, 10.82], [-4.45, -1.93, 11.41], [-11.12, -11.06, 11.22], [-4.44, -4.68, 12.18], [-11.13, -8.46, 12.34], [-4.44, -12.26, 12.68], [-4.45, -8.21, 14.21], [-2.22, -1.91, 14.52], [-2.22, -5.08, 14.59], [-4.45, -10.96, 15.15], [-4.45, -1.87, 16.31], [-11.12, -7.76, 16.86], [-11.12, -10.92, 16.94], [-4.45, -4.62, 17.25], [-4.45, -0.32, 18.63], [-2.22, -4.42, 19.12], [-4.45, -8.17, 19.28], [-2.22, -1.75, 20.06], [-4.45, -10.84, 20.23], [-11.12, -6.74, 20.72], [-11.12, -11.04, 22.1], [-4.45, -4.51, 22.41], [-4.45, -1.34, 22.48], [-11.12, -8.29, 23.04], [-2.22, -4.54, 24.2], [-4.45, -11.5, 24.75], [-4.45, -8.33, 24.82], [-2.22, -1.8, 25.14], [-2.22, -5.83, 26.72], [-4.45, -2.03, 26.97], [-11.13, -10.93, 27.16], [-4.45, -4.55, 28.18], [-11.12, -8.24, 28.21], [-4.48, -12.43, 28.37], [-4.45, -8.22, 30.17], [-4.42, -11.02, 30.76], [-11.12, -6.77, 32.11], [-11.11, -11.92, 32.39], [-6.67, -9.54, 43.67], [-6.67, -7.83, 41.32], [-5.19, -8.68, 39.02], [-6.67, -9.5, 36.74], [-6.65, -7.68, 34.35], [-8.15, -12.1, 43.67], [-8.15, -10.39, 41.32], [-6.67, -11.25, 39.02], [-8.12, -12.05, 36.66], [-8.27, -10.11, 34.43], [-5.18, -1.84, 43.67], [-5.19, -0.13, 41.32], [-3.7, -0.98, 39.02], [-5.19, -1.84, 36.77], [-5.11, -0.3, 34.48], [-6.67, -4.4, 43.67], [-6.67, -2.69, 41.32], [-5.19, -3.55, 39.02], [-6.66, -4.41, 36.74], [-6.65, -2.75, 34.37], [-8.15, -6.97, 43.67], [-8.15, -5.26, 41.32], [-6.67, -6.11, 39.02], [-8.14, -6.94, 36.73], [-8.13, -5.19, 34.34], [-3.7, -9.54, 43.67], [-3.7, -7.83, 41.32], [-11.12, -8.68, 39.02], [-3.68, -9.5, 36.74], [-3.72, -7.61, 34.37], [-5.18, -12.1, 43.67], [-5.19, -10.39, 41.32], [-12.6, -11.25, 39.02], [-5.2, -12.04, 36.66], [-5.06, -10.13, 34.45], [-2.22, -1.84, 43.67], [-2.22, -0.13, 41.32], [-0.74, -0.98, 39.02], [-2.21, -1.87, 36.75], [-2.19, -0.48, 34.4], [-3.7, -4.4, 43.67], [-3.7, -2.69, 41.32], [-2.22, -3.55, 39.02], [-3.7, -4.43, 36.74], [-3.73, -2.79, 34.37], [-5.18, -6.97, 43.67], [-5.19, -5.26, 41.32], [-3.7, -6.11, 39.02], [-5.2, -6.95, 36.74], [-5.17, -5.18, 34.33], [-9.63, -9.54, 43.67], [-9.64, -7.83, 41.32], [-8.15, -8.68, 39.02], [-9.65, -9.49, 36.74], [-9.6, -7.61, 34.36], [-11.12, -12.1, 43.67], [-11.12, -10.39, 41.32], [-9.64, -11.25, 39.02], [-11.11, -12.04, 36.66], [-11.12, -10.0, 34.29], [-8.15, -1.84, 43.67], [-8.15, -0.13, 41.32], [-6.67, -0.98, 39.02], [-8.14, -1.85, 36.77], [-8.17, -0.29, 34.5], [-9.63, -4.4, 43.67], [-9.64, -2.69, 41.32], [-8.15, -3.55, 39.02], [-9.63, -4.43, 36.74], [-9.55, -2.79, 34.37], [-11.12, -6.97, 43.67], [-2.22, -5.26, 41.32], [-9.64, -6.11, 39.02], [-11.12, -6.93, 36.75], [-2.2, -5.13, 34.35]], "largest_force_eV_per_A": 0.067}, "notes_on_the_results": {"known_limit": "Against measurements of liquid metals on crystals with a gap, this method's works of separation did worse than predicting no change. They are those of ideal, clean faces, and can be many times the measured ones, above all on diamond, SiC and nitrides. ", "warnings": ["The joined cell has rearranged, moving an atom of In in In₄Te₃ by 1.9 Å, and another search could end elsewhere."]}, "run_times": ["structure search with the learned potential PET-MAD and D3 (159 atoms): 249 s on 16 vCPUs (AMD EPYC).", "r²SCAN+rVV10 potentials and edges of a bulk crystal in our DFT code (28 atoms): 22 s on 16 vCPUs (Intel Xeon).", "HSE06 band edges of a bulk crystal in our DFT code (28 atoms): 15 s on 60 vCPUs (AMD EPYC).", "r²SCAN+rVV10 relaxation of a slab in our DFT code, 3 runs (75 to 159 atoms): 123 to 692 s each on 16 vCPUs (AMD EPYC).", "r²SCAN+rVV10 single point of a slab in our DFT code (159 atoms): 393 s on 60 vCPUs (AMD EPYC).", "r²SCAN+rVV10 single point of a slab in our DFT code, 2 runs (75 to 84 atoms): 174 to 327 s each on 16 vCPUs (AMD EPYC)."]}